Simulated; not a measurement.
{"formula": "Ti3Mn4Si4", "space_group": "Immm", "property": "plasma frequency and Fermi velocity", "method": {"name": "r²SCAN", "program": "The DFT code and BoltzTraP2 26.3.1", "known_error": "In our tests on 28 metals, its plasma frequencies missed the measured ones by 13% in the median and were mostly too high, most of all in the magnets Fe and FeSn, at 1.7 and 2.6 times the measured."}, "notes": ["BoltzTraP2 interpolated the bands from 836 irreducible k-points. The sums over the Fermi surface are at 300 K, without spin–orbit coupling. The plasma frequency is Drude's, unscreened. All electrons are taken to have one mean free path λ, which isn't calculated. Correlations that make electrons heavier are left out.", "These are the figures of the magnetic order that is given, and can change much with that order.", "The remaining notes are on the crystal's structure and ground state.", "r²SCAN can give a metal moments that are too large, or that the real one lacks, and can choose the wrong order."], "structure": {"cell": {"a": 3.57, "b": 6.74, "c": 12.589}, "sites": [["Ti", "2a", 0, 0, 0], ["Ti", "4j", 0.5, 0, 0.3784], ["Mn", "8l", 0, 0.3033, 0.3255], ["Si", "4h", 0, 0.185, 0.5], ["Si", "4i", 0, 0, 0.2259]], "relaxed_in": "r²SCAN", "starting_structure": "a guess, made by putting other elements into a known structure and scaling its cell"}, "values": {"plasma_frequency_eV": 1.68, "rms_fermi_velocity_1e5_m_per_s": 1.98, "resistivity_times_mean_free_path_1e-16_ohm_m2": 38.0, "lowest_plasma_frequency_eV": 1.49, "highest_plasma_frequency_eV": 1.83, "resistivity_times_mean_free_path_along_best_axis_1e-16_ohm_m2": 33.1, "resistivity_times_mean_free_path_along_worst_axis_1e-16_ohm_m2": 44.6}, "ground_state": {"method": "r²SCAN", "program": "dft", "energy_above_hull_meV_per_atom": 90, "magnetic_order": "antiferromagnetic"}, "notes_on_the_results": {"notes": ["The plasma frequency is 1.83 eV along a, 1.70 along b and 1.49 along c, with a root mean square of 1.68. On their own k-mesh, these sums have 0.38 states per eV and atom at the Fermi level.", "The resistivity times λ is 33.1 × 10⁻¹⁶ Ω m² along a, 38.0 along b and 44.6 along c, with a harmonic mean of 38.0."]}, "run_times": {"this_property": ["r²SCAN single point with band energies, 8 runs (22 atoms, 324 k-points, spin-polarised): from 52 s (bands at 56 k-points) to 1.8 min (bands at 320 k-points) on 16 vCPUs (AMD EPYC), summing to 12 min.", "BoltzTraP2, band interpolation and Boltzmann transport, 4 runs (22 atoms, 20 bands): from 5 s (56 irreducible k-points) to 10 s (836 irreducible k-points) on 4 vCPUs (AMD EPYC), summing to 25 s.", "Together these used 3.1 vCPU-hours."]}}